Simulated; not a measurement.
{"material": "P6₃/m Si₃N₄(10-10) on R-3m SnSb₂Te₄(0001)", "family": "junctions of semiconductors and insulators", "design": {"substrate": "SnSb2Te4", "film": "Si3N4", "fit": 1}, "method": "One abrupt interface between two stoichiometric slabs in vacuum, at 0 K, with the film strained to the substrate. Indices are on the axes of each space group's standard setting. Each crystal was relaxed beforehand in r²SCAN+rVV10 in VASP. The learned potential PET-MAD ranked its faces and endings, and with D3 chose the arrangement, and but for magnetic metals and some other magnets set the film's thinning and inner displacements and each slab's far face, which DFT holds as they are. r²SCAN+rVV10 in our DFT code (PAW, 480 eV, dipole correction) relaxed up to 6 Å on each side of the interface, and the same atoms of each slab alone, for up to three pairs of endings. The values are those of the pair with the highest work of separation less the cost of its two cuts, which is the potential's less what the bare slabs gain in DFT. Band edges are those of the unstrained bulk crystals in HSE06, plus any spin–orbit shift from r²SCAN in VASP, lined up by the atoms' potentials in each slab's middle, and followed to the interface along any field there.", "check_against_measurements": {"summary": "The valence offsets were compared with published measurements on 103 pairs, whatever face was measured, and the conduction offsets on 40, many of them derived from measured gaps. They were 0.91 and 0.93 eV off (root mean square). Half of the valence offsets were within 0.38 eV, but 19 missed by over 1 eV, and the worst by 3.9 eV. Sorted afterwards, those with a face that is said to be made neutral by a partly filled plane, or with a warning of a field, did no better than predicting no change, and those with a gap of over 6 eV were about 1.2 eV off. The work and the dipole are unchecked. About a fifth of the library was added after this comparison: most of its magnets, ordered alloys and semimetals, every crystal of over 24 atoms, and those with Pr, Nd or a noble gas.", "properties": {"valence offset": {"bar": "missed, with a mean error in a change of 0.92 eV, against a bar of 0.35 and 1.76 for predicting no change", "least_change_taken_as_resolved": "0.95 eV"}, "conduction offset": {"bar": "missed, with a mean error in a change of 0.70 eV, against a bar of 0.35 and 1.42 for predicting no change", "least_change_taken_as_resolved": "0.95 eV"}}}, "known_limit": "Our DFT code often warns that a k-mesh, which is shifted off Γ, lacks the crystal's symmetry. For 107 bulk crystals with that warning, the HSE06 gaps were within 0.1 eV of VASP's. Its effect on the slabs is untested.", "warnings": ["Spin–orbit coupling may close or invert SnSb₂Te₄'s gap, which these edges don't allow for, so they may be out by a few tenths of an eV.", "Nothing tests how far the two crystals would react in time, or whether this interface could be grown. Other faces, endings or oxygen contents can give very different values."], "caution": "Some of these results are doubtful; see the notes after them.", "substrate": {"formula": "SnSb2Te4", "space_group": "R-3m", "lattice_lengths_A": [4.333, 4.333, 42.31], "face": "(0001)", "cells_in_the_ending": 1, "outer_planes_before_relaxing": "Te, Sb at 1.7 Å", "on_the_relaxed_bare_face": "each element's outermost atom lies at a depth of 0.0 Å for Te, 1.7 Å for Sb and 5.5 Å for Sn", "hse06_gap_eV": 0.22, "r2scan_rvv10_gap_without_spin_orbit_coupling_eV": 0.43, "spin_orbit_coupling_included": true, "bare_ionisation_energy_eV": 4.81, "bare_electron_affinity_eV": 4.59}, "film": {"formula": "Si3N4", "space_group": "P6_3/m", "lattice_lengths_A": [7.597, 7.597, 2.903], "face": "(10-10)", "cells_in_the_ending": 1, "outer_planes_before_relaxing": "Si, N₃ at 0.6 Å, Si at 1.1 Å, Si at 1.5 Å", "on_the_relaxed_bare_face": "each element's outermost atom lies at a depth of 0.0 Å for N and 0.2 Å for Si", "note": "The lattice lengths are the unstrained crystal's, and the bare levels the strained film's.", "hse06_gap_eV": 5.79, "r2scan_rvv10_gap_without_spin_orbit_coupling_eV": 4.97, "spin_orbit_coupling_included": false, "bare_ionisation_energy_eV": 7.45, "bare_electron_affinity_eV": 1.66}, "fit": "3 cells of Si₃N₄(10-10) on 4 of SnSb₂Te₄(0001), with [1-210] along [10-10], in 65.0 Å² and 182 atoms; the film is strained by −0.5% and −1.2% in the plane and +0.7% along its normal", "values": {"valence_offset_eV": -1.88, "conduction_offset_eV": 3.7, "work_of_separation_J_per_m2": 0.84, "shortest_distance_across_A": 2.03, "interface_dipole_eV": 0.76, "alignment": "straddling (type I), with the lower conduction edge in SnSb₂Te₄ and the higher valence edge in SnSb₂Te₄"}, "standard_errors": {}, "definitions": {"valence_offset_eV": "The film's valence edge less the substrate's.", "conduction_offset_eV": "The film's conduction edge less the substrate's.", "work_of_separation_J_per_m2": "The energy to part the interface into two relaxed slabs, with the film still strained.", "shortest_distance_across_A": "The shortest distance between an atom of the substrate and one of the film.", "interface_dipole_eV": "How far joining raises the film's levels against the substrate's, from where a common vacuum level puts them."}, "search": ["the learned potential PET-MAD, with D3's dispersion, relaxed 32 placings, and has a work of separation of 0.79 J/m² for this one", "SnSb₂Te₄ ends, before relaxing and in one cell of its face, in Te, Sb at 1.7 Å", "Si₃N₄ ends, before relaxing and in one cell of its face, in Si, N₃ at 0.6 Å, Si at 1.1 Å, Si at 1.5 Å"], "other_endings": [], "bonding": "shortest distance across 2.03 Å (N–Te, the film's atom first); contacts within 1.17 times their covalent radii and 0.7 Å of both atoms' shortest: N–Te 3.1 per nm² at 2.03–2.05 Å, Si–Te 4.6 per nm² at 2.54–2.73 Å", "structure": {"cell_A": [[0.0, 7.505, 0.0], [-8.666, 0.0, 0.0], [0.0, 0.0, 60.48]], "symbols": "Te Sb Te Sn Te Sb Te Te Sb Te Sn Te Sb Te Te Sb Te Sn Te Sb Te Te Sb Te Sn Te Sb Te Te Sb Te Sn Te Sb Te Te Sb Te Sn Te Sb Te Te Sb Te Sn Te Sb Te Te Sb Te Sn Te Sb Te Si N N N Si Si N N Si Si N N N Si Si N N N Si Si N N Si Si N N N Si Si N N N Si Si N N Si Si N N N Si Si N N N Si Si N N Si Si N N N Si Si N N N Si Si N N Si Si N N N Si Si N N N Si Si N N Si Si N N N Si Si N N N Si Si N N Si Si N N N Si Si N N N Si Si N N Si Si N N N Si Si N N N Si Si N N Si Si N N N Si", "substrate_atoms": 56, "positions_from_the_learned_potential_A": [[-2.16, 1.25, 7.43], [-4.33, 0.01, 9.09], [-4.33, 2.5, 11.08], [-2.17, 1.25, 12.95], [-4.33, 0.0, 14.83], [-4.33, 2.5, 16.8], [-2.17, 1.25, 18.46], [-4.33, 0.0, 21.54], [-4.33, 2.5, 23.2], [-2.17, 1.25, 25.17], [-4.33, -0.0, 27.05], [-4.36, 2.47, 28.86], [-2.01, 2.76, 31.67], [-2.61, 4.35, 33.93], [-4.33, 5.01, 7.43], [-6.5, 3.76, 9.09], [-6.5, 6.26, 11.08], [-4.33, 5.0, 12.95], [-6.5, 3.75, 14.83], [-6.5, 6.25, 16.8], [-4.33, 5.0, 18.46], [-6.5, 3.75, 21.54], [-6.5, 6.25, 23.2], [-4.33, 5.0, 25.17], [-6.5, 3.75, 27.05], [-6.48, 6.37, 28.91], [-4.02, 4.71, 30.67], [-4.12, 0.16, 32.68], [-6.5, 1.25, 7.43], [-8.66, 0.01, 9.09], [-0.0, 2.5, 11.08], [-6.5, 1.25, 12.95], [-8.67, 0.0, 14.83], [-0.0, 2.5, 16.8], [-6.5, 1.25, 18.46], [-8.67, 0.0, 21.54], [-8.67, 2.5, 23.2], [-6.5, 1.25, 25.17], [0.0, 0.0, 27.05], [-0.02, 2.46, 28.94], [-6.57, 1.29, 30.64], [-6.51, 3.89, 33.26], [-8.66, 5.01, 7.43], [-2.16, 3.76, 9.09], [-2.17, 6.26, 11.08], [-8.67, 5.0, 12.95], [-2.17, 3.75, 14.83], [-2.17, 6.25, 16.8], [-0.0, 5.0, 18.46], [-2.17, 3.75, 21.54], [-2.17, 6.25, 23.2], [-0.0, 5.0, 25.17], [-2.17, 3.75, 27.05], [-2.19, 6.22, 28.98], [-8.46, 4.72, 31.38], [-0.1, 7.5, 32.35], [-6.94, 0.41, 52.91], [-8.38, 3.93, 53.05], [-8.39, 1.2, 52.99], [-6.94, 6.3, 52.73], [-8.39, 5.37, 52.33], [-8.38, 2.71, 51.98], [-6.94, 2.42, 51.02], [-8.39, 5.33, 50.57], [-6.94, 5.26, 49.63], [-6.94, 2.29, 49.28], [-8.39, 1.47, 48.83], [-6.94, 6.62, 48.58], [-6.94, 3.88, 48.61], [-8.39, 7.42, 48.08], [-6.94, 4.11, 46.89], [-8.39, 0.13, 46.37], [-8.39, 4.9, 46.38], [-6.94, 2.54, 46.16], [-8.39, 1.72, 45.7], [-8.39, 6.27, 45.33], [-6.94, 6.23, 44.37], [-8.39, 1.54, 43.98], [-6.94, 1.5, 43.02], [-6.94, 6.05, 42.65], [-8.38, 5.23, 42.19], [-6.94, 2.87, 41.96], [-6.94, 0.13, 41.98], [-8.39, 3.66, 41.46], [-6.94, 0.35, 40.26], [-8.39, 3.89, 39.73], [-8.39, 1.15, 39.75], [-6.94, 6.29, 39.54], [-8.38, 5.47, 39.08], [-8.39, 2.51, 38.7], [-6.95, 2.47, 37.74], [-8.37, 5.36, 37.33], [-6.93, 5.29, 36.36], [-6.95, 2.37, 36.01], [-8.39, 1.55, 35.5], [-6.92, 6.69, 35.3], [-6.95, 3.93, 35.35], [-8.39, 7.47, 34.86], [-1.17, 0.41, 52.91], [-2.6, 3.93, 53.05], [-2.61, 1.2, 52.99], [-1.16, 6.3, 52.73], [-2.61, 5.37, 52.33], [-2.61, 2.71, 51.98], [-1.16, 2.42, 51.02], [-2.61, 5.33, 50.57], [-1.16, 5.26, 49.63], [-1.16, 2.29, 49.28], [-2.61, 1.47, 48.83], [-1.16, 6.62, 48.58], [-1.16, 3.88, 48.61], [-2.61, 7.42, 48.08], [-1.16, 4.11, 46.89], [-2.61, 0.13, 46.37], [-2.61, 4.9, 46.38], [-1.16, 2.54, 46.16], [-2.61, 1.72, 45.7], [-2.61, 6.27, 45.33], [-1.16, 6.23, 44.37], [-2.61, 1.54, 43.98], [-1.16, 1.5, 43.02], [-1.16, 6.05, 42.65], [-2.61, 5.23, 42.19], [-1.16, 2.87, 41.96], [-1.16, 0.13, 41.98], [-2.61, 3.66, 41.46], [-1.16, 0.35, 40.26], [-2.61, 3.88, 39.75], [-2.61, 1.14, 39.74], [-1.15, 6.29, 39.55], [-2.6, 5.47, 39.12], [-2.61, 2.51, 38.7], [-1.16, 2.47, 37.73], [-2.58, 5.31, 37.4], [-1.16, 5.32, 36.43], [-1.15, 2.37, 36.0], [-2.61, 1.59, 35.49], [-1.19, 6.73, 35.38], [-1.19, 3.97, 35.35], [-2.68, 7.47, 34.92], [-4.05, 0.41, 52.91], [-5.49, 3.93, 53.05], [-5.5, 1.2, 52.99], [-4.05, 6.3, 52.73], [-5.5, 5.37, 52.33], [-5.5, 2.71, 51.98], [-4.05, 2.42, 51.02], [-5.5, 5.33, 50.57], [-4.05, 5.26, 49.63], [-4.05, 2.29, 49.28], [-5.5, 1.47, 48.83], [-4.05, 6.62, 48.58], [-4.05, 3.88, 48.61], [-5.5, 7.42, 48.08], [-4.05, 4.11, 46.89], [-5.5, 0.13, 46.37], [-5.5, 4.9, 46.38], [-4.05, 2.54, 46.16], [-5.5, 1.72, 45.7], [-5.5, 6.27, 45.33], [-4.05, 6.23, 44.37], [-5.5, 1.54, 43.98], [-4.05, 1.5, 43.02], [-4.05, 6.05, 42.65], [-5.5, 5.23, 42.19], [-4.05, 2.87, 41.96], [-4.05, 0.13, 41.98], [-5.5, 3.66, 41.46], [-4.05, 0.35, 40.26], [-5.5, 3.88, 39.75], [-5.5, 1.14, 39.74], [-4.06, 6.29, 39.54], [-5.51, 5.46, 39.1], [-5.5, 2.51, 38.7], [-4.06, 2.47, 37.74], [-5.53, 5.29, 37.37], [-4.05, 5.28, 36.51], [-4.06, 2.37, 36.02], [-5.5, 1.56, 35.52], [-4.06, 6.74, 35.64], [-4.03, 3.96, 35.39], [-5.43, 7.47, 34.92]], "relaxed_positions_A": [[-2.16, 1.25, 7.43], [-4.33, 0.01, 9.09], [-4.33, 2.5, 11.08], [-2.17, 1.25, 12.95], [-4.33, 0.0, 14.83], [-4.33, 2.5, 16.8], [-2.17, 1.25, 18.46], [-4.33, 0.0, 21.54], [-4.33, 2.5, 23.2], [-2.17, 1.25, 25.17], [-4.33, 0.0, 27.05], [-4.34, 2.48, 28.93], [-2.14, 2.83, 31.72], [-2.57, 4.41, 34.01], [-4.33, 5.01, 7.43], [-6.5, 3.76, 9.09], [-6.5, 6.26, 11.08], [-4.33, 5.0, 12.95], [-6.5, 3.75, 14.83], [-6.5, 6.25, 16.8], [-4.33, 5.0, 18.46], [-6.5, 3.75, 21.54], [-6.5, 6.25, 23.2], [-4.33, 5.0, 25.17], [-6.5, 3.75, 27.05], [-6.5, 6.27, 28.83], [-4.27, 4.76, 30.76], [-4.18, 0.1, 32.76], [-6.5, 1.25, 7.43], [-8.66, 0.01, 9.09], [-0.0, 2.5, 11.08], [-6.5, 1.25, 12.95], [-8.67, 0.0, 14.83], [0.0, 2.5, 16.8], [-6.5, 1.25, 18.46], [-8.67, 0.0, 21.54], [-8.67, 2.5, 23.2], [-6.5, 1.25, 25.17], [0.0, 0.0, 27.05], [-0.05, 2.45, 29.05], [-6.53, 1.46, 30.8], [-6.49, 3.74, 32.59], [-8.66, 5.01, 7.43], [-2.16, 3.76, 9.09], [-2.17, 6.26, 11.08], [-8.67, 5.0, 12.95], [-2.17, 3.75, 14.83], [-2.17, 6.25, 16.8], [0.0, 5.0, 18.46], [-2.17, 3.75, 21.54], [-2.17, 6.25, 23.2], [0.0, 5.0, 25.17], [-2.17, 3.75, 27.05], [-2.16, 6.22, 28.88], [-8.67, 4.88, 30.91], [-0.04, 7.56, 32.44], [-6.94, 0.44, 53.0], [-8.37, 3.96, 53.15], [-8.38, 1.23, 53.09], [-6.93, 6.34, 52.83], [-8.38, 5.4, 52.42], [-8.38, 2.74, 52.08], [-6.93, 2.45, 51.12], [-8.38, 5.37, 50.67], [-6.93, 5.3, 49.72], [-6.93, 2.32, 49.38], [-8.38, 1.5, 48.92], [-6.93, 6.65, 48.67], [-6.93, 3.91, 48.7], [-8.38, 7.45, 48.18], [-6.93, 4.14, 46.98], [-8.38, 0.16, 46.47], [-8.38, 4.93, 46.48], [-6.93, 2.57, 46.26], [-8.38, 1.75, 45.79], [-8.38, 6.3, 45.42], [-6.93, 6.26, 44.47], [-8.38, 1.57, 44.07], [-6.93, 1.53, 43.12], [-6.93, 6.08, 42.74], [-8.38, 5.26, 42.28], [-6.93, 2.9, 42.06], [-6.93, 0.16, 42.07], [-8.38, 3.7, 41.55], [-6.93, 0.38, 40.36], [-8.38, 3.91, 39.83], [-8.38, 1.18, 39.85], [-6.94, 6.32, 39.66], [-8.37, 5.51, 39.17], [-8.37, 2.54, 38.78], [-6.94, 2.46, 37.83], [-8.37, 5.43, 37.44], [-6.93, 5.28, 36.43], [-6.94, 2.48, 36.06], [-8.38, 1.6, 35.57], [-6.92, 6.74, 35.41], [-6.96, 3.99, 35.45], [-8.38, 7.52, 34.96], [-1.16, 0.44, 53.0], [-2.6, 3.96, 53.15], [-2.6, 1.23, 53.09], [-1.16, 6.34, 52.83], [-2.6, 5.4, 52.42], [-2.6, 2.74, 52.08], [-1.16, 2.45, 51.12], [-2.6, 5.37, 50.67], [-1.16, 5.3, 49.72], [-1.16, 2.32, 49.38], [-2.6, 1.5, 48.92], [-1.16, 6.65, 48.67], [-1.16, 3.91, 48.7], [-2.6, 7.45, 48.18], [-1.16, 4.14, 46.98], [-2.6, 0.16, 46.47], [-2.6, 4.93, 46.48], [-1.16, 2.57, 46.26], [-2.6, 1.75, 45.79], [-2.6, 6.3, 45.42], [-1.16, 6.26, 44.47], [-2.6, 1.57, 44.07], [-1.16, 1.53, 43.12], [-1.16, 6.08, 42.74], [-2.6, 5.26, 42.28], [-1.16, 2.9, 42.06], [-1.16, 0.16, 42.07], [-2.6, 3.7, 41.55], [-1.16, 0.38, 40.36], [-2.6, 3.9, 39.84], [-2.6, 1.18, 39.83], [-1.15, 6.31, 39.67], [-2.6, 5.5, 39.21], [-2.6, 2.55, 38.78], [-1.15, 2.51, 37.81], [-2.58, 5.35, 37.49], [-1.15, 5.37, 36.53], [-1.13, 2.42, 36.08], [-2.6, 1.65, 35.55], [-1.19, 6.77, 35.47], [-1.2, 4.02, 35.45], [-2.68, 7.53, 35.03], [-4.05, 0.44, 53.0], [-5.49, 3.96, 53.15], [-5.49, 1.23, 53.09], [-4.05, 6.34, 52.83], [-5.49, 5.4, 52.42], [-5.49, 2.74, 52.08], [-4.04, 2.45, 51.12], [-5.49, 5.37, 50.67], [-4.05, 5.3, 49.72], [-4.05, 2.32, 49.38], [-5.49, 1.5, 48.92], [-4.05, 6.65, 48.67], [-4.05, 3.91, 48.7], [-5.49, 7.45, 48.18], [-4.04, 4.14, 46.98], [-5.49, 0.16, 46.47], [-5.49, 4.93, 46.48], [-4.05, 2.57, 46.26], [-5.49, 1.75, 45.79], [-5.49, 6.3, 45.42], [-4.04, 6.26, 44.47], [-5.49, 1.57, 44.07], [-4.05, 1.53, 43.12], [-4.04, 6.08, 42.74], [-5.49, 5.26, 42.28], [-4.04, 2.9, 42.06], [-4.05, 0.16, 42.07], [-5.49, 3.7, 41.55], [-4.04, 0.38, 40.36], [-5.49, 3.9, 39.84], [-5.49, 1.18, 39.85], [-4.05, 6.31, 39.66], [-5.5, 5.5, 39.19], [-5.5, 2.54, 38.78], [-4.05, 2.52, 37.81], [-5.52, 5.34, 37.48], [-4.06, 5.32, 36.6], [-4.07, 2.43, 36.07], [-5.5, 1.62, 35.57], [-4.05, 6.79, 35.73], [-4.0, 4.03, 35.44], [-5.44, 7.52, 35.04]], "largest_force_eV_per_A": 0.053}, "notes_on_the_results": {"warnings": ["The slab of Si₃N₄ carries a field, by which its levels are put 0.14 eV higher at the interface than in its middle. The values are less sure for that.", "Alone, the slab of Si₃N₄ has states deep in its gap, as a face that isn't fully reconstructed does. Its bare levels, the dipole and the work may therefore be far from a real surface's, and so may the line-up where the crystals hardly bond.", "The joined cell has rearranged, moving an atom of Sb in SnSb₂Te₄ by 1.8 Å, and another search could end elsewhere."]}, "run_times": ["structure search with the learned potential PET-MAD and D3 (182 atoms): 400 s on 16 vCPUs (AMD EPYC).", "r²SCAN+rVV10 potentials and edges of a bulk crystal in our DFT code, 2 runs (7 to 14 atoms): 6 to 7 s each on 16 vCPUs (AMD EPYC).", "HSE06 band edges of a bulk crystal in our DFT code, 2 runs (7 to 14 atoms): 11 to 12 s each on 16 vCPUs (AMD EPYC).", "r²SCAN+rVV10 relaxation of a slab in our DFT code, 3 runs (56 to 182 atoms): 71 to 1,062 s each on 16 vCPUs (AMD EPYC, Intel Xeon).", "r²SCAN+rVV10 single point of a slab in our DFT code, 3 runs (56 to 182 atoms): 57 to 509 s each on 16 vCPUs (AMD EPYC, Intel Xeon)."]}